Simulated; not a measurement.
{"property": "local vibrational modes of a defect", "host": "β-Si₃N₄", "formula": "Si3N4", "defect": "P on a site of Si paired with P on a site of Si", "symbol": "P_Si–P_Si", "charge": "-2", "space_group_of_the_host": "P6_3/m", "series": ["Local modes of P on a site of Si paired with another defect, in β-Si₃N₄", "Local modes of P_Si–P_Si in β-Si₃N₄, by charge", "Local modes of P_Si–P_Si(-2) across hosts"], "method": "Every value is calculated by DFT, and not measured, in the plane-wave PAW program VASP 6.6.1, and is in the meta-GGA r²SCAN unless it's under another method's name. The cell has 84 sites, on the lattice of r²SCAN in our DFT code, with one mean-value k-point, a cutoff of 500 eV and the PAW files N_GW_new, P_GW and Si. Its charge has a uniform background, and its forces no correction for that. Each run began with a rough one in PBEsol, from neutral atoms, whose mismatch in charge can set off a BRMIX warning there. The form and spin that it starts from were the lowest at this charge in HSE06, in a search of many sites, shapes and spins in our DFT code, on an earlier build, in which this charge is stable for some Fermi levels. That leaves out states whose carrier spreads into the host's bands. Such a search misses a lower form in about 4% of cases. r²SCAN relaxed that start, and moved the light atom (P#1) by ±0.02 Å along three axes. The other force constants began as the perfect supercell's in r²SCAN, with guessed springs for new bonds. Those that a local mode needs were then calculated, by further moves along it, until at least 95% of it lay along calculated moves. That analysis is by our own code. To compare methods, the screened hybrid HSE06 and the GGAs PBEsol and RPBE were each set to relax the defect in that cell, and to move it there along the highest of those modes, up to three (only the highest of a degenerate set), allowing for a small change in their shape. All keep that one lattice. Each method's own would change its values. There is no dispersion term, spin–orbit coupling, temperature or zero-point expansion of the lattice.", "lab_check": "For modes of heavier atoms, r²SCAN passed a check against 45 measured lines in semiconductors, with none in an oxide. It found no mode for one. Its harmonic values of the rest were 2.0% off on average and 9% at worst, and its changes between defects in one host were 8% off, with the right sign in 269 of the 270 that were over 3%. HSE06 was about 2% off, and PBEsol and RPBE 3 to 4% too low. Over both H and heavier atoms, 45 isotope shifts were 4.6% off. Most of the measured lines were read in abstracts, reviews and tables, and no mode in a gap of the host's bands was among them.", "known_error": "In 95 defects in oxides, nitrides and other crystals with wide gaps, a cell of about twice this size changed local modes by 0.5% on average and 2.6% at most, but for one that relaxed otherwise. A 2×2×2 k-mesh changed those of about 120 defects by 0.2% on average and 3% at most. Harder PAW files at 950 eV changed 115 defects' modes by 0.5% on average and 7% at most. Moving every atom changed three defects' by at most 0.2%. A mode near a band's edge can count as local in one cell and not in another, and one can be missed if it's weakly localised, above all in a gap, or if it lies mostly on a displaced neighbour. Under 1,000 cm⁻¹ HSE06's values, which come from its forces, are now and then rough. ", "definitions": "A local mode here lies outside the perfect crystal's phonon bands (over 1% above their top, or in a gap and 2.5% clear of them), and has at least 30% of its kinetic energy on the light atoms and their neighbours. The defect's other atoms may have modes of their own, which are given apart, and only where they were calculated and lie over 2% above the bands. The point group is that of the atoms within about 3 Å of the defect, to 0.05 Å. Modes that it makes degenerate are given as one, at their mean, since the cell's shape and its k-points can split them, and can lower the point group too. Wavenumbers are harmonic unless they're called anharmonic, and are for each element's commonest isotope. Whether a mode shows in infrared absorption or Raman scattering isn't calculated. A light atom's force constants and own wavenumbers are with every other atom held, along its three principal axes, and aren't lines of a spectrum. Its quartiles are those of the wavenumbers among which its kinetic energy along that axis is shared once all atoms move. Inside the host's bands these are rough, since they rest mostly on the perfect crystal's force constants, and are no sharp lines. A small v is a vacancy.", "notes": ["The partly guessed force constants suggest a further mode above the host's bands, on the defect's other atoms. It wasn't calculated, and may be false."], "structure_in_r²SCAN": {"shape": "One P lies between the sites, with 2 N at 1.79 to 1.80 Å and 1 Si at 2.23 Å. One P lies on a 4-fold site of Si, with 4 N at 1.53 to 1.70 Å. A 4-fold site of Si is empty, 1.80 Å from the P and 2.95 Å from the P. Those two atoms are 4.68 Å apart.", "point_group": "C1", "atoms_Å": {"P#1": "0.000 0.000 0.000", "N#2": "0.076 1.530 0.004", "N#3": "1.504 -0.767 0.007", "N#4": "-0.762 -0.595 -1.400", "N#5": "-0.772 -0.597 1.397", "P#6": "3.077 3.489 0.548", "Si#7": "-1.144 2.656 -0.003"}, "largest_force_left_eV/Å": 0.007}, "electrons_in_r²SCAN": {"net_spin_μB": 0, "least_gap_within_one_spin_at_the_k_point_eV": 2.56, "energies_of_other_net_spins_above_it_unrelaxed_eV": {"2 μB": 2.5}}, "top_of_the_host's_phonon_bands_in_r²SCAN": "1121 cm⁻¹, from the force constants of a perfect cell of 168 sites. Those lack the long-range field of the longest longitudinal optical waves, which may lie higher, or in a gap. Without that field a gap among the optical bands can also close, and a mode in it then isn't listed.", "local_modes": [{"r²SCAN_wavenumber_cm⁻¹": 1295, "degeneracy": 1, "lies": "15% above the host's phonon bands", "motion": "It mainly stretches N#2–P#1.", "shares_of_its_kinetic_energy": {"N#2": 0.75, "P#1": 0.17, "Si#7": 0.03}, "moves_for_a_longest_of_1": {"P#1": "0.00 -0.32 0.00", "N#2": "-0.23 0.97 0.00", "Si#7": "0.10 -0.10 0.00"}, "changes_of_bonds_with_those_moves": {"P#1–N#2": 1.28, "P#1–N#3": -0.1}, "isotopes_in_r²SCAN": [{"change": "¹⁵N in place of ¹⁴N at N#2", "wavenumber_cm⁻¹": 1262, "shift_cm⁻¹": -32.4}], "by_method_cm⁻¹": {"r²SCAN": 1295, "HSE06": 1303, "PBEsol": 1265, "RPBE": 1263}, "methods'_range_as_%_of_their_mean": 3.1}, {"r²SCAN_wavenumber_cm⁻¹": 820, "degeneracy": 1, "lies": "in the gap between the host's phonon bands, from 735 to 854 cm⁻¹", "motion": "It's mostly a motion of other atoms, with under a tenth of its kinetic energy on P#1.", "shares_of_its_kinetic_energy": {"N#5": 0.19, "N#3": 0.15, "N#4": 0.1, "P#1": 0.02}, "moves_for_a_longest_of_1": {"P#1": "0.16 -0.05 -0.15", "N#2": "0.20 -0.01 -0.02", "N#3": "-0.36 0.26 0.77", "N#4": "0.11 0.14 -0.70", "N#5": "-0.28 -0.27 0.92", "Si#7": "-0.07 0.05 -0.03"}, "changes_of_bonds_with_those_moves": {"P#1–N#3": -0.59, "P#1–N#4": 0.4, "P#1–N#5": 1.16}, "by_method_cm⁻¹": {"r²SCAN": 820, "HSE06": 827, "PBEsol": 817, "RPBE": 820}, "methods'_range_as_%_of_their_mean": 1.2}, {"r²SCAN_wavenumber_cm⁻¹": 800, "degeneracy": 1, "lies": "in the gap between the host's phonon bands, from 735 to 854 cm⁻¹", "shares_of_its_kinetic_energy": {"N#2": 0.25, "Si#7": 0.24, "P#1": 0.14, "N#3": 0.04, "N#4": 0.03, "N#5": 0.03}, "moves_for_a_longest_of_1": {"P#1": "-0.05 -0.50 0.04", "N#2": "1.00 0.04 0.00", "N#3": "0.39 0.01 -0.04", "N#4": "-0.31 -0.10 -0.17", "N#5": "-0.34 -0.11 -0.02", "Si#7": "-0.55 0.43 0.02"}, "changes_of_bonds_with_those_moves": {"P#1–N#2": 0.59, "P#1–N#3": 0.16, "P#1–N#4": 0.15}, "by_method_cm⁻¹": {"r²SCAN": 800, "HSE06": 805, "PBEsol": 790, "RPBE": 792}, "methods'_range_as_%_of_their_mean": 1.8}, {"r²SCAN_wavenumber_cm⁻¹": 795, "degeneracy": 1, "lies": "in the gap between the host's phonon bands, from 735 to 854 cm⁻¹", "shares_of_its_kinetic_energy": {"N#4": 0.34, "N#5": 0.27, "P#1": 0.11}, "moves_for_a_longest_of_1": {"P#1": "0.01 0.03 0.38", "N#3": "-0.04 0.01 0.12", "N#4": "0.14 0.06 -0.99", "N#5": "-0.09 -0.06 -0.88"}, "changes_of_bonds_with_those_moves": {"P#1–N#4": 1.05, "P#1–N#5": -0.95}}], "light_atoms_in_r²SCAN": [{"atom": "P#1", "neighbours_Å": {"N#2": 1.532, "N#3": 1.688, "N#4": 1.701, "N#5": 1.704}, "principal_axes": [{"axis": "-0.02 1.00 0.01", "force_constant_eV/Å²": 65.8, "own_wavenumber_cm⁻¹": 760, "quartiles_cm⁻¹": [300, 570, 960]}, {"axis": "-0.10 0.01 -0.99", "force_constant_eV/Å²": 38.7, "own_wavenumber_cm⁻¹": 583, "quartiles_cm⁻¹": [360, 540, 680]}, {"axis": "0.99 0.03 -0.10", "force_constant_eV/Å²": 36.0, "own_wavenumber_cm⁻¹": 562, "quartiles_cm⁻¹": [350, 490, 670]}]}], "bonds_by_method_Å": {"P#1–N#2": {"r²SCAN": 1.532, "HSE06": 1.531, "PBEsol": 1.541, "RPBE": 1.544}}, "host_crystal": {"primitive_cell_Å": ["0.0000 0.0000 -2.9061", "3.8027 -6.5865 0.0000", "-7.6055 0.0000 0.0000"], "supercell_matrices": {"84 sites": [[2, 1, 0], [2, -1, -1], [-2, 0, -1]]}}, "run_times": ["r²SCAN relaxation, force constants and local modes, in VASP, in the small cell (84 atoms): 3,736 s on 16 vCPUs (AMD EPYC).", "HSE06 relaxation and displacements, in VASP, in the small cell (84 atoms): 1,720 s on 16 vCPUs (AMD EPYC).", "PBEsol relaxation and displacements, in VASP, in the small cell (84 atoms): 301 s on 16 vCPUs (Intel Xeon).", "RPBE relaxation and displacements, in VASP, in the small cell (84 atoms): 429 s on 16 vCPUs (AMD EPYC).", "r²SCAN single point at another spin, in VASP, in the small cell (84 atoms): 90 s on 16 vCPUs (AMD EPYC)."]}